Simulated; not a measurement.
{"material": "I4/mcm SrS₂(100) on P4/nmm LaCuOS(102)", "family": "junctions of semiconductors and insulators", "design": {"substrate": "LaCuOS", "film": "SrS2", "fit": 1}, "method": "One abrupt interface between two stoichiometric slabs in vacuum, at 0 K, with the film strained to the substrate. Indices are on the axes of each space group's standard setting. Each crystal was relaxed beforehand in r²SCAN+rVV10 in VASP. The learned potential PET-MAD ranked its faces and endings, and with D3 chose the arrangement, and but for magnetic metals and some other magnets set the film's thinning and inner displacements and each slab's far face, which DFT holds as they are. r²SCAN+rVV10 in our DFT code (PAW, 480 eV, dipole correction) relaxed up to 6 Å on each side of the interface, and the same atoms of each slab alone, for up to three pairs of endings. The values are those of the pair with the highest work of separation less the cost of its two cuts, which is the potential's less what the bare slabs gain in DFT. Band edges are those of the unstrained bulk crystals in HSE06, plus any spin–orbit shift from r²SCAN in VASP, lined up by the atoms' potentials in each slab's middle, and followed to the interface along any field there.", "check_against_measurements": {"summary": "The valence offsets were compared with published measurements on 103 pairs, whatever face was measured, and the conduction offsets on 40, many of them derived from measured gaps. They were 0.91 and 0.93 eV off (root mean square). Half of the valence offsets were within 0.38 eV, but 19 missed by over 1 eV, and the worst by 3.9 eV. Sorted afterwards, those with a face that is said to be made neutral by a partly filled plane, or with a warning of a field, did no better than predicting no change, and those with a gap of over 6 eV were about 1.2 eV off. The work and the dipole are unchecked. About a fifth of the library was added after this comparison: most of its magnets, ordered alloys and semimetals, every crystal of over 24 atoms, and those with Pr, Nd or a noble gas.", "properties": {"valence offset": {"bar": "missed, with a mean error in a change of 0.92 eV, against a bar of 0.35 and 1.76 for predicting no change", "least_change_taken_as_resolved": "0.95 eV"}, "conduction offset": {"bar": "missed, with a mean error in a change of 0.70 eV, against a bar of 0.35 and 1.42 for predicting no change", "least_change_taken_as_resolved": "0.95 eV"}}}, "known_limit": "Our DFT code often warns that a k-mesh, which is shifted off Γ, lacks the crystal's symmetry. For 107 bulk crystals with that warning, the HSE06 gaps were within 0.1 eV of VASP's. Its effect on the slabs is untested.", "warnings": ["Nothing tests how far the two crystals would react in time, or whether this interface could be grown. Other faces, endings or oxygen contents can give very different values."], "substrate": {"formula": "LaCuOS", "space_group": "P4/nmm", "lattice_lengths_A": [3.965, 3.965, 8.464], "face": "(102)", "cells_in_the_ending": 1, "outer_planes_before_relaxing": "CuO, LaS at 0.6 Å, LaS at 0.9 Å, CuO at 1.4 Å", "on_the_relaxed_bare_face": "each element's outermost atom lies at a depth of 0.0 Å for O, 0.6 Å for Cu, 0.6 Å for S and 0.7 Å for La", "hse06_gap_eV": 2.86, "r2scan_rvv10_gap_without_spin_orbit_coupling_eV": 1.91, "spin_orbit_coupling_included": true, "bare_ionisation_energy_eV": 4.62, "bare_electron_affinity_eV": 1.76}, "film": {"formula": "SrS2", "space_group": "I4/mcm", "lattice_lengths_A": [6.103, 6.103, 7.635], "face": "(100)", "cells_in_the_ending": 1, "outer_planes_before_relaxing": "S₂, Sr₂ at 0.7 Å, S₂ at 1.5 Å", "on_the_relaxed_bare_face": "each element's outermost atom lies at a depth of 0.0 Å for S and 1.0 Å for Sr", "note": "The lattice lengths are the unstrained crystal's, and the bare levels the strained film's.", "hse06_gap_eV": 2.38, "r2scan_rvv10_gap_without_spin_orbit_coupling_eV": 1.68, "spin_orbit_coupling_included": true, "bare_ionisation_energy_eV": 5.07, "bare_electron_affinity_eV": 2.7}, "fit": "2 cells of SrS₂(100) on 2 of LaCuOS(102), with [001] along [010], in 92.0 Å² and 184 atoms; the film is strained by +3.9% and −5.0% in the plane and +1.6% along its normal", "values": {"valence_offset_eV": 0.03, "conduction_offset_eV": -0.45, "work_of_separation_J_per_m2": 0.94, "shortest_distance_across_A": 2.48, "interface_dipole_eV": 0.48, "alignment": "between types I and II, as the two valence edges are nearly level"}, "standard_errors": {}, "definitions": {"valence_offset_eV": "The film's valence edge less the substrate's.", "conduction_offset_eV": "The film's conduction edge less the substrate's.", "work_of_separation_J_per_m2": "The energy to part the interface into two relaxed slabs, with the film still strained.", "shortest_distance_across_A": "The shortest distance between an atom of the substrate and one of the film.", "interface_dipole_eV": "How far joining raises the film's levels against the substrate's, from where a common vacuum level puts them."}, "search": ["the learned potential PET-MAD, with D3's dispersion, relaxed 32 placings, and has a work of separation of 0.97 J/m² for this one", "LaCuOS ends, before relaxing and in one cell of its face, in CuO, LaS at 0.6 Å, LaS at 0.9 Å, CuO at 1.4 Å", "SrS₂ ends, before relaxing and in one cell of its face, in S₂, Sr₂ at 0.7 Å, S₂ at 1.5 Å"], "other_endings": [], "bonding": "shortest distance across 2.48 Å (Sr–O, the film's atom first); contacts within 1.17 times their covalent radii and 0.7 Å of both atoms' shortest: Sr–O 2.2 per nm² at 2.48–2.49 Å, S–La 6.5 per nm² at 2.97–3.65 Å, Sr–Cu 2.2 per nm² at 3.20 Å", "structure": {"cell_A": [[7.929, 0.0, 0.0], [0.0, 11.598, 0.0], [0.0, 0.0, 51.2]], "symbols": "Cu O S La La S Cu O Cu O S La La S Cu O Cu O S La La S Cu O Cu O S La La S Cu O Cu O S La La S Cu O Cu O S La La S Cu O Cu O S La La S Cu O Cu O S La La S Cu O Cu O S La La S Cu O Cu O S La La S Cu O Cu O S La La S Cu O Cu O S La La S Cu O Cu O S La La S Cu O Cu O S La La S Cu O S S Sr Sr S S S S Sr Sr S S S S Sr Sr S S S S Sr Sr S S S S Sr Sr S S S S Sr Sr S S S S Sr Sr S S S S Sr Sr S S S S Sr Sr S S S S Sr Sr S S S S Sr Sr S S S S Sr Sr S S", "substrate_atoms": 112, "positions_from_the_learned_potential_A": [[0.0, 7.12, 7.21], [7.93, 1.16, 6.63], [0.0, 9.42, 7.23], [7.93, 3.4, 7.31], [1.98, 0.24, 7.41], [1.99, 5.98, 7.49], [1.98, 8.5, 8.21], [1.98, 2.49, 8.09], [0.0, 9.7, 9.57], [7.93, 3.83, 9.56], [0.01, 0.43, 10.07], [7.93, 6.14, 10.15], [1.98, 2.91, 10.45], [1.99, 8.67, 10.55], [1.98, 11.01, 10.98], [1.98, 5.19, 11.0], [0.0, 0.76, 12.44], [0.0, 6.56, 12.44], [0.0, 3.1, 12.97], [0.0, 8.83, 13.02], [1.98, 5.63, 13.31], [1.98, 11.37, 13.36], [1.98, 2.11, 13.89], [1.98, 7.91, 13.89], [0.0, 3.47, 15.34], [0.0, 9.27, 15.34], [0.0, 5.81, 15.86], [0.0, 11.54, 15.92], [1.98, 8.34, 16.2], [1.98, 2.48, 16.26], [1.98, 4.82, 16.78], [1.98, 10.62, 16.78], [0.0, 6.18, 18.23], [0.0, 0.38, 18.23], [0.0, 8.52, 18.76], [0.0, 2.66, 18.81], [1.98, 11.05, 19.1], [1.98, 5.19, 19.15], [1.98, 7.53, 19.68], [1.98, 1.73, 19.68], [7.93, 8.8, 21.13], [7.93, 3.11, 21.12], [7.93, 11.18, 21.46], [7.93, 5.37, 21.81], [1.97, 2.16, 21.96], [1.98, 7.8, 22.07], [1.97, 10.14, 22.39], [1.98, 4.41, 22.68], [0.0, 11.36, 23.76], [0.0, 5.82, 24.19], [0.01, 2.12, 24.48], [0.0, 8.1, 24.85], [1.98, 4.84, 25.0], [1.96, 10.42, 24.72], [2.04, 1.08, 24.83], [2.01, 7.15, 25.79], [3.97, 7.12, 7.21], [3.96, 1.16, 6.63], [3.97, 9.42, 7.23], [3.96, 3.4, 7.31], [5.94, 0.24, 7.41], [5.95, 5.98, 7.49], [5.95, 8.5, 8.21], [5.95, 2.49, 8.09], [3.97, 9.7, 9.57], [3.96, 3.83, 9.56], [3.97, 0.43, 10.07], [3.96, 6.14, 10.15], [5.94, 2.91, 10.45], [5.95, 8.67, 10.55], [5.95, 11.01, 10.98], [5.95, 5.19, 11.0], [3.96, 0.76, 12.44], [3.96, 6.56, 12.44], [3.96, 3.1, 12.97], [3.96, 8.83, 13.02], [5.95, 5.63, 13.31], [5.95, 11.37, 13.36], [5.95, 2.11, 13.89], [5.95, 7.91, 13.89], [3.96, 3.47, 15.34], [3.96, 9.27, 15.34], [3.96, 5.81, 15.86], [3.96, 11.54, 15.92], [5.95, 8.34, 16.2], [5.95, 2.48, 16.26], [5.95, 4.82, 16.78], [5.95, 10.62, 16.78], [3.96, 6.18, 18.23], [3.96, 0.38, 18.23], [3.96, 8.52, 18.76], [3.96, 2.66, 18.81], [5.95, 11.05, 19.1], [5.95, 5.19, 19.15], [5.95, 7.53, 19.68], [5.95, 1.73, 19.68], [3.96, 8.82, 21.13], [3.96, 3.1, 21.14], [3.96, 11.2, 21.5], [3.96, 5.37, 21.8], [5.95, 2.16, 21.96], [5.94, 7.8, 22.07], [5.96, 10.13, 22.4], [5.95, 4.41, 22.68], [3.97, 11.23, 23.81], [3.96, 5.84, 24.14], [3.97, 2.23, 24.83], [3.97, 8.08, 24.83], [5.95, 4.84, 25.0], [5.97, 10.42, 24.72], [5.9, 1.08, 24.84], [5.92, 7.15, 25.79], [3.97, 2.16, 44.57], [7.93, 6.24, 44.57], [1.98, 4.2, 43.62], [5.95, 4.19, 43.62], [3.97, 6.48, 43.06], [0.0, 1.92, 43.06], [0.0, 4.89, 41.35], [3.97, 3.51, 41.35], [5.95, 1.3, 40.62], [1.98, 1.3, 40.63], [0.0, 3.45, 39.81], [3.97, 4.96, 39.82], [3.95, 2.03, 38.25], [0.02, 6.37, 38.25], [1.98, 4.2, 37.48], [5.95, 4.2, 37.49], [3.98, 6.37, 36.72], [7.92, 2.03, 36.73], [7.92, 4.93, 35.14], [3.98, 3.47, 35.14], [5.95, 1.3, 34.37], [1.98, 1.3, 34.39], [0.01, 3.47, 33.62], [3.95, 4.93, 33.63], [3.97, 2.04, 32.02], [0.0, 6.35, 32.07], [1.97, 4.18, 31.26], [5.96, 4.18, 31.26], [3.97, 6.32, 30.55], [0.0, 2.01, 30.41], [0.0, 4.96, 28.83], [3.97, 3.42, 28.79], [5.92, 1.24, 28.07], [2.01, 1.24, 28.07], [0.0, 3.58, 27.2], [3.96, 5.0, 27.39], [3.97, 7.96, 44.57], [7.93, 0.44, 44.57], [1.98, 10.0, 43.62], [5.95, 9.99, 43.62], [3.97, 0.68, 43.06], [0.0, 7.72, 43.06], [0.0, 10.69, 41.35], [3.97, 9.31, 41.35], [5.95, 7.1, 40.62], [1.98, 7.1, 40.63], [0.0, 9.25, 39.81], [3.97, 10.76, 39.82], [3.95, 7.83, 38.25], [0.02, 0.57, 38.25], [1.98, 10.0, 37.48], [5.95, 10.0, 37.49], [3.98, 0.57, 36.72], [7.92, 7.83, 36.73], [7.92, 10.73, 35.14], [3.98, 9.27, 35.14], [5.95, 7.1, 34.37], [1.98, 7.1, 34.39], [0.01, 9.27, 33.62], [3.95, 10.73, 33.63], [3.96, 7.81, 32.05], [0.0, 0.62, 32.01], [1.98, 10.03, 31.29], [5.95, 10.03, 31.3], [3.97, 0.63, 30.45], [0.0, 7.82, 30.55], [0.0, 10.8, 28.85], [3.97, 9.27, 29.07], [5.92, 7.15, 28.3], [2.01, 7.16, 28.3], [7.93, 9.15, 27.57], [3.96, 10.59, 27.44]], "relaxed_positions_A": [[0.0, 7.12, 7.21], [7.93, 1.16, 6.63], [0.0, 9.42, 7.23], [7.93, 3.4, 7.31], [1.98, 0.24, 7.41], [1.99, 5.98, 7.49], [1.98, 8.5, 8.21], [1.98, 2.49, 8.09], [0.0, 9.7, 9.57], [7.93, 3.83, 9.56], [0.01, 0.43, 10.07], [7.93, 6.14, 10.15], [1.98, 2.91, 10.45], [1.99, 8.67, 10.55], [1.98, 11.01, 10.98], [1.98, 5.19, 11.0], [0.0, 0.76, 12.44], [0.0, 6.56, 12.44], [0.0, 3.1, 12.97], [0.0, 8.83, 13.02], [1.98, 5.63, 13.31], [1.98, 11.37, 13.36], [1.98, 2.11, 13.89], [1.98, 7.91, 13.89], [0.0, 3.47, 15.34], [0.0, 9.27, 15.34], [0.0, 5.81, 15.86], [0.0, 11.54, 15.92], [1.98, 8.34, 16.2], [1.98, 2.48, 16.26], [1.98, 4.82, 16.78], [1.98, 10.62, 16.78], [0.0, 6.18, 18.23], [0.0, 0.38, 18.23], [0.0, 8.52, 18.76], [0.0, 2.66, 18.81], [1.98, 11.05, 19.1], [1.98, 5.19, 19.15], [1.98, 7.53, 19.68], [1.98, 1.73, 19.68], [7.93, 8.82, 21.14], [7.93, 3.11, 21.14], [7.93, 11.2, 21.49], [7.93, 5.37, 21.81], [1.97, 2.15, 21.96], [1.98, 7.82, 22.09], [1.96, 10.13, 22.46], [1.98, 4.42, 22.69], [0.0, 11.37, 23.81], [0.0, 5.82, 24.2], [0.0, 2.12, 24.56], [0.0, 8.1, 24.83], [1.98, 4.84, 25.0], [1.96, 10.43, 24.77], [2.03, 1.09, 24.87], [2.01, 7.15, 25.81], [3.97, 7.12, 7.21], [3.96, 1.16, 6.63], [3.97, 9.42, 7.23], [3.96, 3.4, 7.31], [5.94, 0.24, 7.41], [5.95, 5.98, 7.49], [5.95, 8.5, 8.21], [5.95, 2.49, 8.09], [3.97, 9.7, 9.57], [3.96, 3.83, 9.56], [3.97, 0.43, 10.07], [3.96, 6.14, 10.15], [5.94, 2.91, 10.45], [5.95, 8.67, 10.55], [5.95, 11.01, 10.98], [5.95, 5.19, 11.0], [3.96, 0.76, 12.44], [3.96, 6.56, 12.44], [3.96, 3.1, 12.97], [3.96, 8.83, 13.02], [5.95, 5.63, 13.31], [5.95, 11.37, 13.36], [5.95, 2.11, 13.89], [5.95, 7.91, 13.89], [3.96, 3.47, 15.34], [3.96, 9.27, 15.34], [3.96, 5.81, 15.86], [3.96, 11.54, 15.92], [5.95, 8.34, 16.2], [5.95, 2.48, 16.26], [5.95, 4.82, 16.78], [5.95, 10.62, 16.78], [3.96, 6.18, 18.23], [3.96, 0.38, 18.23], [3.96, 8.52, 18.76], [3.96, 2.66, 18.81], [5.95, 11.05, 19.1], [5.95, 5.19, 19.15], [5.95, 7.53, 19.68], [5.95, 1.73, 19.68], [3.96, 8.84, 21.15], [3.96, 3.1, 21.16], [3.96, 11.22, 21.54], [3.96, 5.37, 21.79], [5.96, 2.15, 21.96], [5.94, 7.82, 22.09], [5.97, 10.13, 22.46], [5.94, 4.42, 22.69], [3.97, 11.26, 23.86], [3.96, 5.83, 24.16], [3.97, 2.22, 24.94], [3.97, 8.08, 24.83], [5.95, 4.84, 25.0], [5.97, 10.43, 24.77], [5.91, 1.09, 24.87], [5.92, 7.15, 25.81], [3.97, 2.16, 44.59], [7.93, 6.24, 44.59], [1.98, 4.2, 43.64], [5.95, 4.2, 43.64], [3.97, 6.48, 43.08], [0.0, 1.92, 43.08], [0.0, 4.89, 41.38], [3.97, 3.51, 41.37], [5.95, 1.3, 40.64], [1.98, 1.3, 40.65], [0.0, 3.45, 39.83], [3.97, 4.96, 39.84], [3.95, 2.03, 38.27], [0.02, 6.37, 38.27], [1.98, 4.2, 37.5], [5.95, 4.2, 37.51], [3.98, 6.37, 36.74], [7.92, 2.03, 36.75], [7.92, 4.93, 35.16], [3.98, 3.47, 35.16], [5.95, 1.3, 34.39], [1.98, 1.3, 34.41], [0.01, 3.48, 33.64], [3.95, 4.93, 33.65], [3.96, 2.04, 32.05], [0.0, 6.36, 32.1], [1.97, 4.18, 31.27], [5.96, 4.18, 31.27], [3.96, 6.33, 30.57], [-0.0, 2.01, 30.43], [0.0, 4.96, 28.86], [3.97, 3.43, 28.84], [5.91, 1.25, 28.07], [2.01, 1.25, 28.07], [0.0, 3.58, 27.23], [3.96, 4.99, 27.42], [3.97, 7.96, 44.59], [7.93, 0.44, 44.59], [1.98, 10.0, 43.64], [5.95, 9.99, 43.64], [3.97, 0.68, 43.08], [0.0, 7.72, 43.08], [0.0, 10.69, 41.38], [3.97, 9.31, 41.37], [5.95, 7.1, 40.64], [1.98, 7.1, 40.65], [0.0, 9.25, 39.83], [3.97, 10.76, 39.84], [3.95, 7.83, 38.27], [0.02, 0.57, 38.27], [1.98, 10.0, 37.5], [5.95, 10.0, 37.51], [3.98, 0.58, 36.74], [7.92, 7.83, 36.75], [7.92, 10.73, 35.16], [3.98, 9.27, 35.16], [5.95, 7.1, 34.39], [1.98, 7.1, 34.41], [0.01, 9.27, 33.64], [3.95, 10.73, 33.65], [3.96, 7.81, 32.08], [0.0, 0.62, 32.03], [1.98, 10.03, 31.29], [5.95, 10.03, 31.29], [3.97, 0.63, 30.47], [0.0, 7.81, 30.56], [-0.0, 10.82, 28.88], [3.97, 9.27, 29.08], [5.93, 7.16, 28.29], [2.0, 7.16, 28.29], [7.93, 9.17, 27.6], [3.96, 10.6, 27.45]], "largest_force_eV_per_A": 0.011}, "run_times": ["structure search with the learned potential PET-MAD and D3 (184 atoms): 555 s on 16 vCPUs (AMD EPYC).", "r²SCAN+rVV10 potentials and edges of a bulk crystal in our DFT code, 2 runs (6 to 8 atoms): 4 to 5 s each on 16 vCPUs (AMD EPYC).", "HSE06 band edges of a bulk crystal in our DFT code, 2 runs (6 to 8 atoms): 9 to 10 s each on 16 vCPUs (AMD EPYC).", "r²SCAN+rVV10 relaxation of a slab in our DFT code, 3 runs (72 to 184 atoms): 63 to 748 s each on 16 vCPUs (Intel Xeon).", "r²SCAN+rVV10 single point of a slab in our DFT code, 3 runs (72 to 184 atoms): 51 to 417 s each on 16 vCPUs (Intel Xeon)."]}